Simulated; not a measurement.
{"material": "P6₃/mmc MoS₂(0001) on P-3m1 La₂O₂Se(0001)", "family": "junctions of semiconductors and insulators", "design": {"substrate": "La2O2Se", "film": "MoS2", "fit": 1}, "method": "One abrupt interface between two stoichiometric slabs in vacuum, at 0 K, with the film strained to the substrate. Indices are on the axes of each space group's standard setting. Each crystal was relaxed beforehand in r²SCAN+rVV10 in VASP. The learned potential PET-MAD ranked its faces and endings, and with D3 chose the arrangement, and but for magnetic metals and some other magnets set the film's thinning and inner displacements and each slab's far face, which DFT holds as they are. r²SCAN+rVV10 in our DFT code (PAW, 480 eV, dipole correction) relaxed up to 6 Å on each side of the interface, and the same atoms of each slab alone, for up to three pairs of endings. The values are those of the pair with the highest work of separation less the cost of its two cuts, which is the potential's less what the bare slabs gain in DFT. Band edges are those of the unstrained bulk crystals in HSE06, plus any spin–orbit shift from r²SCAN in VASP, lined up by the atoms' potentials in each slab's middle, and followed to the interface along any field there.", "check_against_measurements": {"summary": "The valence offsets were compared with published measurements on 103 pairs, whatever face was measured, and the conduction offsets on 40, many of them derived from measured gaps. They were 0.91 and 0.93 eV off (root mean square). Half of the valence offsets were within 0.38 eV, but 19 missed by over 1 eV, and the worst by 3.9 eV. Sorted afterwards, those with a face that is said to be made neutral by a partly filled plane, or with a warning of a field, did no better than predicting no change, and those with a gap of over 6 eV were about 1.2 eV off. The work and the dipole are unchecked. About a fifth of the library was added after this comparison: most of its magnets, ordered alloys and semimetals, every crystal of over 24 atoms, and those with Pr, Nd or a noble gas.", "properties": {"valence offset": {"bar": "missed, with a mean error in a change of 0.92 eV, against a bar of 0.35 and 1.76 for predicting no change", "least_change_taken_as_resolved": "0.95 eV"}, "conduction offset": {"bar": "missed, with a mean error in a change of 0.70 eV, against a bar of 0.35 and 1.42 for predicting no change", "least_change_taken_as_resolved": "0.95 eV"}}}, "warnings": ["Nothing tests how far the two crystals would react in time, or whether this interface could be grown. Other faces, endings or oxygen contents can give very different values."], "substrate": {"formula": "La2O2Se", "space_group": "P-3m1", "lattice_lengths_A": [4.074, 4.074, 7.153], "face": "(0001)", "cells_in_the_ending": 1, "outer_planes_before_relaxing": "O, La at 0.6 Å, Se at 2.7 Å", "on_the_relaxed_bare_face": "each element's outermost atom lies at a depth of 0.0 Å for O, 0.6 Å for La and 2.6 Å for Se", "hse06_gap_eV": 3.26, "r2scan_rvv10_gap_without_spin_orbit_coupling_eV": 2.71, "spin_orbit_coupling_included": true, "bare_ionisation_energy_eV": 4.8, "bare_electron_affinity_eV": 1.54}, "film": {"formula": "MoS2", "space_group": "P6_3/mmc", "lattice_lengths_A": [3.175, 3.175, 12.402], "face": "(0001)", "cells_in_the_ending": 1, "outer_planes_before_relaxing": "S, Mo at 1.6 Å", "on_the_relaxed_bare_face": "each element's outermost atom lies at a depth of 0.0 Å for S and 1.6 Å for Mo", "note": "The lattice lengths are the unstrained crystal's, and the bare levels the strained film's.", "hse06_gap_eV": 1.45, "r2scan_rvv10_gap_without_spin_orbit_coupling_eV": 1.01, "spin_orbit_coupling_included": true, "bare_ionisation_energy_eV": 5.58, "bare_electron_affinity_eV": 4.13}, "fit": "7 cells of MoS₂(0001) on 4 of La₂O₂Se(0001), with [1-540] along [11-20], in 57.5 Å² and 144 atoms; the film is strained by −3.0% and −3.0% in the plane and +2.0% along its normal", "values": {"valence_offset_eV": -0.56, "conduction_offset_eV": -2.38, "work_of_separation_J_per_m2": 0.4, "shortest_distance_across_A": 2.99, "interface_dipole_eV": 0.21, "alignment": "staggered (type II), with the lower conduction edge in MoS₂ and the higher valence edge in La₂O₂Se"}, "standard_errors": {}, "definitions": {"valence_offset_eV": "The film's valence edge less the substrate's.", "conduction_offset_eV": "The film's conduction edge less the substrate's.", "work_of_separation_J_per_m2": "The energy to part the interface into two relaxed slabs, with the film still strained.", "shortest_distance_across_A": "The shortest distance between an atom of the substrate and one of the film.", "interface_dipole_eV": "How far joining raises the film's levels against the substrate's, from where a common vacuum level puts them."}, "search": ["the learned potential PET-MAD, with D3's dispersion, relaxed 32 placings, and has a work of separation of 0.61 J/m² for this one", "La₂O₂Se ends, before relaxing and in one cell of its face, in O, La at 0.6 Å, Se at 2.7 Å", "MoS₂ ends, before relaxing and in one cell of its face, in S, Mo at 1.6 Å"], "other_endings": [], "bonding": "shortest distance across 2.99 Å (S–O, the film's atom first); contacts within 1.17 times their covalent radii and 0.7 Å of both atoms' shortest: S–La 5.2 per nm² at 3.40–3.58 Å", "structure": {"cell_A": [[8.148, 0.0, 0.0], [-4.074, 7.056, 0.0], [0.0, 0.0, 57.6]], "symbols": "O La Se La O O La Se La O O La Se La O O La Se La O O La Se La O O La Se La O O La Se La O O La Se La O O La Se La O O La Se La O O La Se La O O La Se La O S Mo S S Mo S S Mo S S Mo S S Mo S S Mo S S Mo S S Mo S S Mo S S Mo S S Mo S S Mo S S Mo S S Mo S S Mo S S Mo S S Mo S S Mo S S Mo S S Mo S S Mo S S Mo S S Mo S S Mo S S Mo S S Mo S S Mo S S Mo S", "substrate_atoms": 60, "positions_from_the_learned_potential_A": [[-0.0, 2.35, 6.69], [2.03, 1.18, 7.24], [-0.0, 0.0, 9.32], [-0.0, 2.35, 11.39], [2.04, 1.18, 12.02], [-0.0, 2.35, 13.79], [2.04, 1.18, 14.42], [0.0, 0.0, 16.48], [-0.0, 2.35, 18.54], [2.04, 1.18, 19.17], [-0.0, 2.35, 20.94], [2.03, 1.18, 21.6], [0.01, 0.01, 23.61], [0.01, 2.35, 25.76], [2.06, 1.18, 26.17], [-2.04, 5.88, 6.69], [-0.0, 4.7, 7.24], [-2.04, 3.53, 9.32], [-2.04, 5.88, 11.39], [-0.0, 4.7, 12.02], [-2.04, 5.88, 13.79], [-0.0, 4.7, 14.42], [-2.04, 3.53, 16.48], [-2.04, 5.88, 18.54], [-0.0, 4.7, 19.17], [-2.04, 5.88, 20.94], [-0.0, 4.71, 21.6], [-2.04, 3.53, 23.62], [-2.03, 5.89, 25.76], [0.02, 4.68, 26.15], [4.07, 2.35, 6.69], [6.11, 1.18, 7.24], [4.07, 0.0, 9.32], [4.07, 2.35, 11.39], [6.11, 1.18, 12.02], [4.07, 2.35, 13.79], [6.11, 1.18, 14.42], [4.07, -0.0, 16.48], [4.07, 2.35, 18.54], [6.11, 1.18, 19.17], [4.07, 2.35, 20.94], [6.11, 1.18, 21.6], [4.06, 0.01, 23.61], [4.08, 2.36, 25.76], [6.1, 1.18, 26.17], [2.04, 5.88, 6.69], [4.07, 4.7, 7.24], [2.04, 3.53, 9.32], [2.04, 5.88, 11.39], [4.07, 4.7, 12.02], [2.04, 5.88, 13.79], [4.07, 4.7, 14.42], [2.04, 3.53, 16.48], [2.04, 5.88, 18.54], [4.07, 4.7, 19.17], [2.04, 5.88, 20.94], [4.07, 4.71, 21.6], [2.04, 3.52, 23.6], [2.04, 5.89, 25.72], [4.06, 4.74, 26.15], [-1.18, 6.85, 50.91], [-0.6, 5.17, 49.32], [-1.18, 6.86, 47.74], [-0.59, 5.18, 44.7], [-1.17, 6.86, 43.12], [-0.59, 5.18, 41.53], [-1.17, 6.86, 38.38], [-0.59, 5.18, 36.8], [-1.17, 6.86, 35.21], [-0.6, 5.18, 32.22], [-1.19, 6.86, 30.63], [-0.63, 5.18, 29.06], [0.56, 1.81, 50.91], [1.15, 0.13, 49.32], [0.56, 1.81, 47.74], [1.15, 0.14, 44.7], [0.57, 1.82, 43.12], [1.15, 0.14, 41.53], [0.57, 1.82, 38.38], [1.15, 0.14, 36.8], [0.57, 1.82, 35.21], [1.14, 0.13, 32.21], [0.57, 1.81, 30.62], [1.13, 0.12, 29.04], [4.06, 5.85, 50.91], [4.64, 4.16, 49.32], [4.06, 5.85, 47.74], [4.65, 4.17, 44.7], [4.06, 5.85, 43.12], [4.65, 4.17, 41.53], [4.06, 5.85, 38.38], [4.65, 4.17, 36.8], [4.06, 5.85, 35.21], [4.63, 4.16, 32.22], [4.05, 5.84, 30.62], [4.65, 4.15, 29.06], [-1.76, 3.83, 50.91], [-1.18, 2.15, 49.32], [-1.76, 3.83, 47.74], [-1.17, 2.15, 44.7], [-1.76, 3.83, 43.12], [-1.17, 2.15, 41.53], [-1.76, 3.84, 38.38], [-1.17, 2.16, 36.8], [-1.76, 3.84, 35.21], [-1.18, 2.14, 32.21], [-1.76, 3.83, 30.65], [-1.18, 2.17, 29.04], [5.8, 0.81, 50.91], [2.31, 6.18, 49.32], [5.8, 0.81, 47.74], [2.32, 6.19, 44.7], [5.81, 0.81, 43.12], [2.32, 6.19, 41.53], [5.81, 0.81, 38.38], [2.32, 6.19, 36.8], [5.81, 0.81, 35.21], [2.3, 6.18, 32.2], [5.8, 0.81, 30.61], [2.31, 6.18, 29.03], [1.15, 4.84, 50.91], [1.73, 3.16, 49.32], [1.15, 4.84, 47.74], [1.74, 3.16, 44.7], [1.15, 4.84, 43.12], [1.74, 3.16, 41.53], [1.15, 4.85, 38.38], [1.74, 3.16, 36.8], [1.15, 4.85, 35.21], [1.72, 3.16, 32.21], [1.14, 4.84, 30.62], [1.73, 3.16, 29.02], [3.47, 2.82, 50.91], [4.06, 1.14, 49.32], [3.47, 2.82, 47.74], [4.06, 1.15, 44.7], [3.48, 2.83, 43.12], [4.06, 1.15, 41.53], [3.48, 2.83, 38.38], [4.06, 1.15, 36.8], [3.48, 2.83, 35.21], [4.06, 1.14, 32.21], [3.47, 2.82, 30.62], [4.05, 1.14, 29.03]], "relaxed_positions_A": [[-0.0, 2.35, 6.69], [2.03, 1.18, 7.24], [-0.0, 0.0, 9.32], [0.0, 2.35, 11.39], [2.04, 1.18, 12.02], [0.0, 2.35, 13.79], [2.04, 1.18, 14.42], [0.0, 0.0, 16.48], [0.0, 2.35, 18.54], [2.04, 1.18, 19.17], [0.0, 2.35, 20.94], [2.04, 1.18, 21.57], [0.0, 0.0, 23.63], [0.0, 2.35, 25.69], [2.05, 1.18, 26.22], [-2.04, 5.88, 6.69], [-0.0, 4.7, 7.24], [-2.04, 3.53, 9.32], [-2.04, 5.88, 11.39], [0.0, 4.7, 12.02], [-2.04, 5.88, 13.79], [0.0, 4.7, 14.42], [-2.04, 3.53, 16.48], [-2.04, 5.88, 18.54], [0.0, 4.7, 19.17], [-2.04, 5.88, 20.94], [-0.0, 4.7, 21.57], [-2.04, 3.53, 23.63], [-2.04, 5.88, 25.68], [0.01, 4.68, 26.2], [4.07, 2.35, 6.69], [6.11, 1.18, 7.24], [4.07, 0.0, 9.32], [4.07, 2.35, 11.39], [6.11, 1.18, 12.02], [4.07, 2.35, 13.79], [6.11, 1.18, 14.42], [4.07, 0.0, 16.48], [4.07, 2.35, 18.54], [6.11, 1.18, 19.17], [4.07, 2.35, 20.94], [6.11, 1.18, 21.57], [4.07, 0.0, 23.63], [4.07, 2.34, 25.69], [6.1, 1.17, 26.21], [2.04, 5.88, 6.69], [4.07, 4.7, 7.24], [2.04, 3.53, 9.32], [2.04, 5.88, 11.39], [4.07, 4.7, 12.02], [2.04, 5.88, 13.79], [4.07, 4.7, 14.42], [2.04, 3.53, 16.48], [2.04, 5.88, 18.54], [4.07, 4.7, 19.17], [2.04, 5.88, 20.94], [4.07, 4.7, 21.57], [2.04, 3.52, 23.63], [2.04, 5.88, 25.67], [4.07, 4.73, 26.2], [-1.19, 6.85, 51.06], [-0.61, 5.17, 49.47], [-1.19, 6.85, 47.89], [-0.6, 5.17, 44.85], [-1.18, 6.86, 43.26], [-0.6, 5.18, 41.68], [-1.19, 6.86, 38.53], [-0.6, 5.18, 36.95], [-1.19, 6.86, 35.36], [-0.6, 5.18, 32.25], [-1.19, 6.86, 30.66], [-0.62, 5.18, 29.08], [0.55, 1.81, 51.06], [1.13, 0.13, 49.47], [0.55, 1.81, 47.89], [1.14, 0.13, 44.85], [0.56, 1.81, 43.26], [1.14, 0.14, 41.68], [0.56, 1.82, 38.53], [1.14, 0.14, 36.95], [0.56, 1.82, 35.36], [1.14, 0.13, 32.24], [0.56, 1.81, 30.65], [1.14, 0.12, 29.06], [4.05, 5.84, 51.06], [4.63, 4.16, 49.47], [4.04, 5.84, 47.89], [4.64, 4.17, 44.85], [4.05, 5.85, 43.26], [4.63, 4.17, 41.68], [4.05, 5.85, 38.53], [4.63, 4.17, 36.95], [4.05, 5.85, 35.36], [4.63, 4.16, 32.25], [4.05, 5.84, 30.65], [4.65, 4.16, 29.08], [-1.77, 3.83, 51.06], [-1.19, 2.15, 49.47], [-1.78, 3.83, 47.89], [-1.18, 2.15, 44.85], [-1.77, 3.83, 43.26], [-1.19, 2.15, 41.68], [-1.77, 3.84, 38.53], [-1.19, 2.15, 36.95], [-1.77, 3.83, 35.36], [-1.18, 2.14, 32.24], [-1.76, 3.83, 30.67], [-1.18, 2.17, 29.06], [5.79, 0.8, 51.06], [2.3, 6.18, 49.47], [5.79, 0.8, 47.89], [2.31, 6.18, 44.85], [5.8, 0.81, 43.26], [2.31, 6.18, 41.68], [5.8, 0.81, 38.53], [2.31, 6.19, 36.95], [5.8, 0.81, 35.36], [2.3, 6.18, 32.23], [5.8, 0.81, 30.64], [2.31, 6.18, 29.05], [1.14, 4.84, 51.06], [1.72, 3.15, 49.47], [1.13, 4.84, 47.89], [1.73, 3.16, 44.85], [1.14, 4.84, 43.26], [1.72, 3.16, 41.68], [1.14, 4.84, 38.53], [1.72, 3.16, 36.95], [1.14, 4.84, 35.36], [1.72, 3.16, 32.23], [1.14, 4.84, 30.65], [1.73, 3.16, 29.05], [3.46, 2.82, 51.06], [4.04, 1.14, 49.47], [3.46, 2.82, 47.89], [4.05, 1.14, 44.85], [3.47, 2.82, 43.26], [4.05, 1.14, 41.68], [3.47, 2.83, 38.53], [4.05, 1.15, 36.95], [3.47, 2.83, 35.36], [4.06, 1.15, 32.24], [3.47, 2.82, 30.65], [4.05, 1.14, 29.06]], "largest_force_eV_per_A": 0.008}, "run_times": ["structure search with the learned potential PET-MAD and D3 (144 atoms): 200 s on 16 vCPUs (AMD EPYC).", "r²SCAN+rVV10 potentials and edges of a bulk crystal in our DFT code, 2 runs (5 to 6 atoms): 5 s each on 16 vCPUs (AMD EPYC, Intel Xeon).", "HSE06 band edges of a bulk crystal in our DFT code, 2 runs (5 to 6 atoms): 6 to 7 s each on 16 vCPUs (AMD EPYC).", "r²SCAN+rVV10 relaxation of a slab in our DFT code, 3 runs (60 to 144 atoms): 41 to 642 s each on 16 vCPUs (Intel Xeon).", "r²SCAN+rVV10 single point of a slab in our DFT code, 3 runs (60 to 144 atoms): 71 to 463 s each on 16 vCPUs (Intel Xeon)."]}